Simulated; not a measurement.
{"material": "P4/mmm CoPt(001) on I4/mmm K₂HgO₂(001)", "family": "metals on semiconductors and insulators", "design": {"substrate": "K2HgO2", "film": "CoPt", "fit": 1}, "method": "One abrupt interface between two stoichiometric slabs in vacuum, at 0 K, with the film strained to the substrate. Indices are on the axes of each space group's standard setting. Each crystal was relaxed beforehand in r²SCAN+rVV10 in VASP. The learned potential PET-MAD ranked its faces and endings, and with D3 chose the arrangement, and but for magnetic metals and some other magnets set the film's thinning and inner displacements and each slab's far face, which DFT holds as they are. r²SCAN+rVV10 in our DFT code (PAW, 480 eV, dipole correction) relaxed up to 6 Å on each side of the interface, and the same atoms of each slab alone, for up to three pairs of endings. The values are those of the pair with the highest work of separation less the cost of its two cuts, which is the potential's less what the bare slabs gain in DFT. Band edges are those of the unstrained bulk crystals in HSE06, plus any spin–orbit shift from r²SCAN in VASP, lined up by the atoms' potentials in each slab's middle, and followed to the interface along any field there.", "check_against_measurements": {"summary": "The barriers were compared with published measurements on 249 pairs, whatever face was measured and with a pair's two barriers related by its measured gap, and were 0.45 eV off for electrons and 0.53 for holes (root mean square), with the largest misses on wide gaps. Their differences between two substrates under one metal beat predicting none, though for electrons only narrowly without the gaps of over 5 eV, but those between two metals on one substrate didn't: they were 0.44 eV off against 0.38, though 70% of those measured at 0.2 eV or more had the right sign. The works were compared with those of 62 pairs, mostly from liquid drops on ceramics or glass and then raised by 28% (the median by which the solid metals' calculated surface energies exceed their liquids' measured surface tensions), and were 0.76 J/m² too high on average, most of all on nitrides, SiC and diamond, and their differences were worse than predicting none (1.04 against 0.54 J/m²). The dipole is unchecked. Where two metals' barriers were calculated to differ by 0.65 eV or more, the measured difference was typically a third of that, so a ranking of metals is the calculation's, and may not hold in real contacts. The 25 electron barriers that were calculated at 0.6 eV or less, with 1.5 eV or more for holes, were 0.5 eV too low on average. About a fifth of the library was added after this comparison: most of its magnets, ordered alloys and semimetals, every crystal of over 24 atoms, and those with Pr, Nd or a noble gas. Eleven electron barriers with those metals, seven of them Cr's, were then 0.77 eV off, or 0.43 without Cr on BN, which was 2.2 eV too low. Three more were stopped unfinished.", "properties": {"electron barrier": {"bar": "missed, with an error in a change of substrate of 0.63 eV, against a bar of 0.40 and 1.31 for predicting no change", "least_change_taken_as_resolved": "0.65 eV"}, "hole barrier": {"bar": "missed, with an error in a change of substrate of 0.80 eV, against a bar of 0.40 and 1.71 for predicting no change", "least_change_taken_as_resolved": "0.8 eV"}}, "failed": {"a barrier's change between two metals on one substrate": "an error of 0.44 eV, against a bar of 0.40 and 0.38 for predicting no change", "work of separation": "an error in a change of 1.04 J/m², against a bar of 0.45 and 0.54 for predicting no change"}}, "known_limit": "Against measurements of liquid metals on crystals with a gap, this method's works of separation did worse than predicting no change. They are those of ideal, clean faces, and can be many times the measured ones, above all on diamond, SiC and nitrides. Our DFT code often warns that a k-mesh, which is shifted off Γ, lacks the crystal's symmetry. For 107 bulk crystals with that warning, the HSE06 gaps were within 0.1 eV of VASP's. Its effect on the slabs is untested.", "warnings": ["Nothing tests how far the two crystals would react in time, or whether this interface could be grown. Other faces, endings or oxygen contents can give very different values."], "substrate": {"formula": "K2HgO2", "space_group": "I4/mmm", "lattice_lengths_A": [3.856, 3.856, 13.988], "face": "(001)", "cells_in_the_ending": 1, "outer_planes_before_relaxing": "K, O at 0.4 Å, Hg at 2.4 Å", "on_the_relaxed_bare_face": "each element's outermost atom lies at a depth of 0.0 Å for K, 0.4 Å for O and 2.4 Å for Hg", "hse06_gap_eV": 3.29, "r2scan_rvv10_gap_without_spin_orbit_coupling_eV": 2.36, "spin_orbit_coupling_included": true, "bare_ionisation_energy_eV": 3.84, "bare_electron_affinity_eV": 0.55}, "film": {"formula": "CoPt", "space_group": "P4/mmm", "lattice_lengths_A": [2.672, 2.672, 3.711], "face": "(001)", "cells_in_the_ending": 1, "outer_planes_before_relaxing": "Pt, Co at 1.9 Å", "on_the_relaxed_bare_face": "each element's outermost atom lies at a depth of 0.0 Å for Pt and 1.7 Å for Co", "note": "The lattice lengths are the unstrained crystal's, and the bare levels the strained film's.", "bare_work_function_eV": 5.26}, "fit": "2 cells of CoPt(001) on 1 of K₂HgO₂(001), with [1-10] along [010], in 14.9 Å² and 31 atoms; the film is strained by +2.1% and +2.1% in the plane and −2.2% along its normal", "values": {"electron_barrier_eV": 2.52, "hole_barrier_eV": 0.76, "work_of_separation_J_per_m2": 0.5, "shortest_distance_across_A": 3.62, "interface_dipole_eV": 2.18}, "standard_errors": {}, "definitions": {"electron_barrier_eV": "The substrate's conduction edge less the Fermi level.", "hole_barrier_eV": "The Fermi level less the substrate's valence edge.", "work_of_separation_J_per_m2": "The energy to part the interface into two relaxed slabs, with the film still strained.", "shortest_distance_across_A": "The shortest distance between an atom of the substrate and one of the film.", "interface_dipole_eV": "How far joining raises the film's levels against the substrate's, from where a common vacuum level puts them."}, "search": ["the learned potential PET-MAD, with D3's dispersion, relaxed 32 placings of 2 pairs of endings, and has a work of separation of 0.62 J/m² for this one", "K₂HgO₂ ends, before relaxing and in one cell of its face, in K, O at 0.4 Å, Hg at 2.4 Å", "CoPt ends, before relaxing and in one cell of its face, in Pt, Co at 1.9 Å", "the potential has no spin, and was given Ni in place of Co", "in the search, ferromagnetic CoPt kept its bulk's structure throughout"], "other_endings": ["in the same DFT with CoPt ending in Co, Pt at 1.9 Å, which ranks 0.24 J/m² behind: electron barrier 2.50 eV, hole barrier 0.78 eV, dipole +1.35 eV and work of separation 0.34 J/m², with a bare work function of 4.41 eV for CoPt and Co–K nearest across (its joined cell's furthest atom, of K, moved 0.06 Å)"], "bonding": "shortest distance across 3.62 Å (Pt–K, the film's atom first); contacts within 1.17 times their covalent radii and 0.7 Å of both atoms' shortest: Pt–K 26.9 per nm² at 3.62–3.65 Å", "structure": {"cell_A": [[3.856, 0.0, 0.0], [0.0, 3.856, 0.0], [0.0, 0.0, 48.0]], "symbols": "K O Hg O K K O Hg O K K O Hg O K Co Pt Co Pt Co Pt Co Pt Co Pt Co Pt Co Pt Co Pt", "substrate_atoms": 15, "positions_from_the_learned_potential_A": [[1.93, 1.93, 6.71], [0.01, 0.0, 7.13], [0.0, 0.0, 9.1], [3.85, 3.86, 11.07], [1.93, 1.93, 11.46], [0.0, 0.0, 13.7], [1.93, 1.93, 14.09], [1.93, 1.93, 16.07], [1.93, 1.93, 18.06], [0.0, 0.0, 18.45], [1.93, 1.93, 20.69], [0.0, 0.01, 21.03], [3.85, 3.85, 23.02], [3.85, 3.83, 24.97], [1.92, 1.9, 25.57], [3.85, 0.0, 41.29], [3.85, 1.93, 39.48], [3.85, 0.0, 37.67], [3.85, 1.93, 35.85], [3.85, 0.0, 34.04], [3.85, 1.93, 32.23], [3.85, 0.0, 30.41], [3.85, 1.93, 28.6], [1.93, 1.93, 41.29], [1.93, 0.0, 39.48], [1.93, 1.93, 37.67], [1.93, 0.0, 35.85], [1.93, 1.93, 34.04], [1.93, 0.0, 32.23], [1.93, 1.93, 30.41], [1.93, 0.0, 28.6]], "relaxed_positions_A": [[1.93, 1.93, 6.71], [0.01, 0.0, 7.13], [0.0, 0.0, 9.1], [3.85, 3.86, 11.07], [1.93, 1.93, 11.46], [0.0, 0.0, 13.7], [1.93, 1.93, 14.09], [1.93, 1.93, 16.07], [1.93, 1.93, 18.06], [0.0, 0.0, 18.45], [1.93, 1.93, 20.69], [0.0, 0.0, 21.07], [3.85, 3.85, 23.04], [3.85, 3.84, 24.99], [1.92, 1.91, 25.55], [3.85, 0.0, 41.23], [3.85, 1.93, 39.42], [3.85, 0.0, 37.6], [3.85, 1.93, 35.79], [3.85, 0.0, 33.98], [3.85, 1.93, 32.2], [3.85, 0.0, 30.33], [3.85, 1.93, 28.63], [1.93, 1.93, 41.23], [1.93, 0.0, 39.42], [1.93, 1.93, 37.6], [1.93, 0.0, 35.79], [1.93, 1.93, 33.98], [1.93, 0.0, 32.2], [1.93, 1.93, 30.33], [1.93, 0.0, 28.63]], "largest_force_eV_per_A": 0.073}, "run_times": ["structure search with the learned potential PET-MAD and D3 (31 atoms): 107 s on 16 vCPUs (AMD EPYC).", "r²SCAN+rVV10 potentials and edges of a bulk crystal in our DFT code (5 atoms): 7 s on 16 vCPUs (AMD EPYC).", "HSE06 band edges of a bulk crystal in our DFT code (5 atoms): 10 s on 16 vCPUs (AMD EPYC).", "r²SCAN+rVV10 relaxation of a slab in our DFT code, 5 runs (15 to 31 atoms): 24 to 1,140 s each on 16 vCPUs (AMD EPYC, Intel Xeon).", "r²SCAN+rVV10 single point of a slab in our DFT code, 5 runs (15 to 31 atoms): 11 to 703 s each on 16 vCPUs (AMD EPYC, Intel Xeon)."]}